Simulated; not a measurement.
{"series": "Adsorption of the chlorosilanes on bare tetragonal SrTiO₃(001), SrO-ended", "what_changes": "the number of Cl", "about": "These values are gathered from the members' own records, and the series may have further members that aren't given here. A pair of members is compared in the methods that have both. The methods disagree on it if two put it in opposite orders, each by more than any stated margin, and it's otherwise too close to tell if one is within that margin. Signs are counted likewise. A percentage is null where the mean size is within the margin. Agreement between methods doesn't show that they're right.", "quantities": [{"quantity": "adsorption energy, in eV", "methods_and_checks": ["Plane-wave PAW DFT, with one adsorbate in a periodic slab's cell. A learned potential proposed the poses, r²SCAN+rVV10 relaxed the best, and the other functionals took its lowest structure, which they relaxed again on metals and left as it was elsewhere, so another form may be lower in them. Each value is for the lowest structure found in which the adsorbate stays whole, counted from the clean slab and the free adsorbate, and is negative for binding. A member that reacted in every start, or in effect in its lowest structure, is missing. Reactions weren't searched for and no barrier was calculated, so a member with no remark on a lower product may be only metastable too. Members can also differ in their cell, as each one's coverage shows, and unlike surfaces in their slab's thickness and in how fully they're ended."], "members": [{"member": "SiH4", "note": "0.8 per nm²; Si bonded to the surface's O at 1.67 Å; its class is unchecked against measurements", "r²SCAN+rVV10": -1.32, "rev-vdW-DF2": -1.06, "RPBE-D3": -1.17, "HSE06-D3": -1.52, "ωB97M-V": -1.3}, {"member": "SiH2Cl2", "note": "0.8 per nm²; Si bonded to the surface's O at 1.62 Å, with 1 Ti–O bond of the slab opened; its class is unchecked against measurements", "r²SCAN+rVV10": -3.06, "rev-vdW-DF2": -2.77, "RPBE-D3": -2.9, "HSE06-D3": -3.35, "ωB97M-V": -3.16}, {"member": "SiCl4", "note": "0.8 per nm²; Si bonded to the surface's O at 1.60 Å, with 1 Ti–O bond of the slab opened; its class is unchecked against measurements", "r²SCAN+rVV10": -3.31, "rev-vdW-DF2": -3.06, "RPBE-D3": -3.1, "HSE06-D3": -3.73, "ωB97M-V": -3.44}], "agreement": {"margin": 0.05, "all methods": {"on_each_member's_sign": {"agree": 3, "disagree": 0}, "on_each_pair's_order": {"agree": 3, "disagree": 0}}, "rev-vdW-DF2 against r²SCAN+rVV10": {"on_each_member's_sign": {"agree": 3, "disagree": 0}, "on_each_pair's_order": {"agree": 3, "disagree": 0}, "mean_difference": 0.267, "mean_absolute_difference_as_percent_of_the_mean_size": 10.4, "mean_absolute_difference_in_changes_between_members_as_percent_of_their_mean_size": 2.0}, "RPBE-D3 against r²SCAN+rVV10": {"on_each_member's_sign": {"agree": 3, "disagree": 0}, "on_each_pair's_order": {"agree": 3, "disagree": 0}, "mean_difference": 0.173, "mean_absolute_difference_as_percent_of_the_mean_size": 6.8, "mean_absolute_difference_in_changes_between_members_as_percent_of_their_mean_size": 3.0}, "HSE06-D3 against r²SCAN+rVV10": {"on_each_member's_sign": {"agree": 3, "disagree": 0}, "on_each_pair's_order": {"agree": 3, "disagree": 0}, "mean_difference": -0.303, "mean_absolute_difference_as_percent_of_the_mean_size": 11.8, "mean_absolute_difference_in_changes_between_members_as_percent_of_their_mean_size": 11.1}, "ωB97M-V against r²SCAN+rVV10": {"on_each_member's_sign": {"agree": 3, "disagree": 0}, "on_each_pair's_order": {"agree": 3, "disagree": 0}, "mean_difference": -0.07, "mean_absolute_difference_as_percent_of_the_mean_size": 3.3, "mean_absolute_difference_in_changes_between_members_as_percent_of_their_mean_size": 7.5}}}]}